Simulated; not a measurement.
{"material": "P6₃/mmc Sr(10-11) on Imma SiB₃(010)", "family": "metals on semiconductors and insulators", "design": {"substrate": "SiB3", "film": "Sr", "fit": 1}, "method": "One abrupt interface between two stoichiometric slabs in vacuum, at 0 K, with the film strained to the substrate. Indices are on the axes of each space group's standard setting. Each crystal was relaxed beforehand in r²SCAN+rVV10 in VASP. The learned potential PET-MAD ranked its faces and endings, and with D3 chose the arrangement, and but for magnetic metals and some other magnets set the film's thinning and inner displacements and each slab's far face, which DFT holds as they are. r²SCAN+rVV10 in our DFT code (PAW, 480 eV, dipole correction) relaxed up to 6 Å on each side of the interface, and the same atoms of each slab alone, for up to three pairs of endings. The values are those of the pair with the highest work of separation less the cost of its two cuts, which is the potential's less what the bare slabs gain in DFT. Band edges are those of the unstrained bulk crystals in HSE06, plus any spin–orbit shift from r²SCAN in VASP, lined up by the atoms' potentials in each slab's middle, and followed to the interface along any field there.", "check_against_measurements": {"summary": "The barriers were compared with published measurements on 249 pairs, whatever face was measured and with a pair's two barriers related by its measured gap, and were 0.45 eV off for electrons and 0.53 for holes (root mean square), with the largest misses on wide gaps. Their differences between two substrates under one metal beat predicting none, though for electrons only narrowly without the gaps of over 5 eV, but those between two metals on one substrate didn't: they were 0.44 eV off against 0.38, though 70% of those measured at 0.2 eV or more had the right sign. The works were compared with those of 62 pairs, mostly from liquid drops on ceramics or glass and then raised by 28% (the median by which the solid metals' calculated surface energies exceed their liquids' measured surface tensions), and were 0.76 J/m² too high on average, most of all on nitrides, SiC and diamond, and their differences were worse than predicting none (1.04 against 0.54 J/m²). The dipole is unchecked. Where two metals' barriers were calculated to differ by 0.65 eV or more, the measured difference was typically a third of that, so a ranking of metals is the calculation's, and may not hold in real contacts. The 25 electron barriers that were calculated at 0.6 eV or less, with 1.5 eV or more for holes, were 0.5 eV too low on average. About a fifth of the library was added after this comparison: most of its magnets, ordered alloys and semimetals, every crystal of over 24 atoms, and those with Pr, Nd or a noble gas. Eleven electron barriers with those metals, seven of them Cr's, were then 0.77 eV off, or 0.43 without Cr on BN, which was 2.2 eV too low. Three more were stopped unfinished.", "properties": {"electron barrier": {"bar": "missed, with an error in a change of substrate of 0.63 eV, against a bar of 0.40 and 1.31 for predicting no change", "least_change_taken_as_resolved": "0.65 eV"}, "hole barrier": {"bar": "missed, with an error in a change of substrate of 0.80 eV, against a bar of 0.40 and 1.71 for predicting no change", "least_change_taken_as_resolved": "0.8 eV"}}, "failed": {"a barrier's change between two metals on one substrate": "an error of 0.44 eV, against a bar of 0.40 and 0.38 for predicting no change", "work of separation": "an error in a change of 1.04 J/m², against a bar of 0.45 and 0.54 for predicting no change"}}, "known_limit": "Against measurements of liquid metals on crystals with a gap, this method's works of separation did worse than predicting no change. They are those of ideal, clean faces, and can be many times the measured ones, above all on diamond, SiC and nitrides. Our DFT code often warns that a k-mesh, which is shifted off Γ, lacks the crystal's symmetry. For 107 bulk crystals with that warning, the HSE06 gaps were within 0.1 eV of VASP's. Its effect on the slabs is untested.", "warnings": ["Only those faces of SiB₃ that have small cells were tried, so it may have one of lower energy.", "Nothing tests how far the two crystals would react in time, or whether this interface could be grown. Other faces, endings or oxygen contents can give very different values."], "caution": "Some of these results are doubtful; see the notes after them.", "substrate": {"formula": "SiB3", "space_group": "Imma", "lattice_lengths_A": [8.352, 12.542, 6.2], "face": "(010)", "cells_in_the_ending": 1, "outer_planes_before_relaxing": "Si₂, Si₂ at 1.2 Å, B₄ at 1.7 Å, B₄ at 2.2 Å (the cut goes through a plane of Si₄, and leaves it partly filled, with Si₂)", "on_the_relaxed_bare_face": "each element's outermost atom lies at a depth of 0.0 Å for Si and 1.9 Å for B", "hse06_gap_eV": 2.19, "r2scan_rvv10_gap_without_spin_orbit_coupling_eV": 1.53, "spin_orbit_coupling_included": false, "bare_ionisation_energy_eV": 6.7, "bare_electron_affinity_eV": 4.52}, "film": {"formula": "Sr", "space_group": "P6_3/mmc", "lattice_lengths_A": [4.275, 4.275, 7.102], "face": "(10-11)", "cells_in_the_ending": 1, "outer_planes_before_relaxing": "Sr, Sr at 0.5 Å", "note": "The lattice lengths are the unstrained crystal's, and the bare levels the strained film's.", "bare_work_function_eV": 2.6}, "fit": "3 cells of Sr(10-11) on 2 of SiB₃(010), with [01-1-1] along [101], in 103.6 Å² and 280 atoms; the film is strained by +4.3% and −3.3% in the plane and −0.6% along its normal", "values": {"electron_barrier_eV": 0.81, "hole_barrier_eV": 1.38, "work_of_separation_J_per_m2": 2.37, "shortest_distance_across_A": 2.7, "interface_dipole_eV": -2.73}, "standard_errors": {}, "definitions": {"electron_barrier_eV": "The substrate's conduction edge less the Fermi level.", "hole_barrier_eV": "The Fermi level less the substrate's valence edge.", "work_of_separation_J_per_m2": "The energy to part the interface into two relaxed slabs, with the film still strained.", "shortest_distance_across_A": "The shortest distance between an atom of the substrate and one of the film.", "interface_dipole_eV": "How far joining raises the film's levels against the substrate's, from where a common vacuum level puts them."}, "search": ["the learned potential PET-MAD, with D3's dispersion, relaxed 32 placings, and has a work of separation of 2.37 J/m² for this one", "SiB₃ ends, before relaxing and in one cell of its face, in Si₂, Si₂ at 1.2 Å, B₄ at 1.7 Å, B₄ at 2.2 Å (the cut goes through a plane of Si₄, and leaves it partly filled, with Si₂)", "Sr ends, before relaxing and in one cell of its face, in Sr, Sr at 0.5 Å"], "other_endings": [], "bonding": "shortest distance across 2.70 Å (Sr–B, the film's atom first); contacts within 1.17 times their covalent radii and 0.7 Å of both atoms' shortest: Sr–B 14.5 per nm² at 2.70–3.07 Å, Sr–Si 20.3 per nm² at 2.82–3.39 Å", "structure": {"cell_A": [[6.2, 8.352, 0.0], [-6.2, 8.352, 0.0], [0.0, 0.0, 50.4]], "symbols": "Si Si Si Si B B B B B B B B B B B B B B B B B B B B B B B B Si Si Si Si Si Si Si Si B B B B B B B B B B B B B B B B B B B B B B B B Si Si Si Si Si Si Si Si B B B B B B B B B B B B B B B B B B B B B B B B Si Si Si Si Si Si Si Si B B B B B B B B B B B B B B B B B B B B B B B B Si Si Si Si Si Si Si Si B B B B B B B B B B B B B B B B B B B B B B B B Si Si Si Si Si Si Si Si B B B B B B B B B B B B B B B B B B B B B B B B Si Si Si Si Si Si Si Si B B B B B B B B B B B B B B B B B B B B B B B B Si Si Si Si Si Si Si Si B B B B B B B B B B B B B B B B B B B B B B B B Si Si Si Si Sr Sr Sr Sr Sr Sr Sr Sr Sr Sr Sr Sr Sr Sr Sr Sr Sr Sr Sr Sr Sr Sr Sr Sr", "substrate_atoms": 256, "positions_from_the_learned_potential_A": [[-2.47, 10.57, 7.72], [-0.18, 10.54, 7.31], [-3.12, 12.5, 8.67], [-0.0, 0.41, 8.71], [-0.04, 11.57, 9.19], [3.13, 7.54, 9.33], [-0.05, 13.3, 9.36], [-3.06, 9.28, 9.2], [1.4, 4.17, 9.68], [-4.5, 8.38, 9.67], [-1.46, 12.52, 9.78], [-1.66, 8.35, 9.78], [0.97, 2.71, 10.62], [2.12, 6.89, 10.58], [0.94, 5.65, 10.59], [-4.06, 9.82, 10.62], [-0.96, 14.0, 10.65], [-2.13, 9.81, 10.68], [-0.97, 11.06, 10.7], [4.06, 6.88, 10.64], [1.43, 4.19, 11.49], [-4.54, 8.35, 11.49], [-1.39, 12.54, 11.58], [-1.72, 8.33, 11.58], [0.03, 5.11, 12.04], [-3.13, 9.25, 12.04], [0.03, 3.27, 12.04], [3.06, 7.42, 12.03], [-3.08, 12.53, 12.57], [-0.02, 8.35, 12.57], [0.39, 6.11, 13.76], [2.71, 6.42, 13.76], [0.39, 2.24, 13.76], [-3.49, 10.29, 13.76], [-0.02, 8.35, 14.95], [-3.08, 12.53, 14.95], [3.08, 7.43, 15.48], [0.02, 3.25, 15.48], [-3.12, 9.28, 15.48], [0.02, 5.1, 15.48], [-1.71, 8.35, 15.96], [-1.39, 12.53, 15.96], [-4.52, 8.35, 16.02], [1.42, 4.18, 16.02], [4.06, 6.89, 16.87], [-0.96, 11.07, 16.87], [-2.14, 9.82, 16.87], [-0.96, 13.99, 16.87], [-4.06, 9.82, 16.91], [0.96, 5.64, 16.91], [2.14, 6.89, 16.91], [0.96, 2.71, 16.91], [-1.68, 8.35, 17.76], [-1.42, 12.53, 17.76], [-4.49, 8.35, 17.83], [1.39, 4.18, 17.83], [-3.08, 9.28, 18.31], [-0.02, 13.45, 18.31], [3.12, 7.43, 18.31], [-0.02, 11.6, 18.31], [-6.18, 8.35, 18.83], [3.08, 4.18, 18.83], [-2.71, 10.29, 20.03], [-0.39, 10.59, 20.03], [3.49, 6.42, 20.03], [-0.39, 14.46, 20.03], [3.08, 4.18, 21.22], [-6.18, 8.35, 21.22], [-0.02, 11.6, 21.75], [3.12, 7.43, 21.75], [-0.02, 13.45, 21.75], [-3.08, 9.28, 21.75], [1.39, 4.18, 22.23], [-4.49, 8.35, 22.23], [-1.42, 12.53, 22.29], [-1.68, 8.35, 22.29], [0.96, 2.71, 23.14], [2.14, 6.89, 23.14], [0.96, 5.64, 23.14], [-4.06, 9.82, 23.14], [-0.96, 13.99, 23.18], [-2.14, 9.82, 23.18], [-0.96, 11.07, 23.18], [4.06, 6.89, 23.18], [1.42, 4.18, 24.03], [-4.52, 8.35, 24.03], [-1.39, 12.53, 24.1], [-1.71, 8.35, 24.1], [0.02, 5.1, 24.58], [-3.12, 9.28, 24.58], [0.02, 3.25, 24.58], [3.08, 7.43, 24.58], [-3.08, 12.53, 25.1], [-0.02, 8.35, 25.1], [0.39, 6.11, 26.3], [2.71, 6.42, 26.3], [0.39, 2.24, 26.3], [-3.49, 10.29, 26.3], [-0.04, 8.32, 27.51], [-3.07, 12.57, 27.49], [3.07, 7.4, 28.08], [0.05, 3.31, 27.91], [-3.11, 9.23, 28.0], [0.02, 5.14, 28.02], [-1.73, 8.32, 28.52], [-1.39, 12.57, 28.52], [-4.53, 8.32, 28.55], [1.43, 4.22, 28.52], [4.09, 6.96, 29.53], [-0.99, 11.05, 29.39], [-2.16, 9.8, 29.42], [-0.94, 14.02, 29.53], [-4.02, 9.8, 29.4], [0.94, 5.63, 29.51], [2.14, 6.93, 29.56], [1.0, 2.69, 29.3], [4.5, 8.55, 30.33], [-1.43, 12.49, 30.31], [-4.52, 8.39, 30.34], [1.35, 4.1, 30.3], [-3.12, 9.23, 30.83], [-0.04, 13.35, 31.0], [3.14, 7.61, 30.96], [-0.02, 11.57, 30.78], [-0.03, 8.34, 31.43], [3.04, 4.44, 31.23], [3.27, 6.28, 32.62], [-0.54, 14.31, 32.95], [3.73, 10.57, 7.72], [-0.18, 2.19, 7.31], [3.08, 12.5, 8.67], [-0.0, 8.76, 8.71], [-0.04, 3.22, 9.19], [-3.07, 7.54, 9.33], [-0.05, 4.95, 9.36], [3.14, 9.28, 9.2], [1.4, 12.52, 9.68], [1.7, 8.38, 9.67], [-1.46, 4.17, 9.78], [4.54, 8.35, 9.78], [0.97, 11.06, 10.62], [-4.08, 6.89, 10.58], [0.94, 14.0, 10.59], [2.14, 9.82, 10.62], [-0.96, 5.65, 10.65], [4.07, 9.81, 10.68], [-0.97, 2.71, 10.7], [-2.14, 6.88, 10.64], [1.43, 12.54, 11.49], [1.66, 8.35, 11.49], [-1.39, 4.18, 11.58], [4.48, 8.33, 11.58], [0.03, 13.46, 12.04], [3.07, 9.25, 12.04], [0.03, 11.63, 12.04], [-3.14, 7.42, 12.03], [-3.08, 4.18, 12.57], [6.18, 8.35, 12.57], [0.39, 14.46, 13.76], [-3.49, 6.42, 13.76], [0.39, 10.59, 13.76], [2.71, 10.29, 13.76], [6.18, 8.35, 14.95], [-3.08, 4.18, 14.95], [-3.12, 7.43, 15.48], [0.02, 11.6, 15.48], [3.08, 9.28, 15.48], [0.02, 13.45, 15.48], [4.49, 8.35, 15.96], [-1.39, 4.18, 15.96], [1.68, 8.35, 16.02], [1.42, 12.53, 16.02], [-2.14, 6.89, 16.87], [-0.96, 2.71, 16.87], [4.06, 9.82, 16.87], [-0.96, 5.64, 16.87], [2.14, 9.82, 16.91], [0.96, 13.99, 16.91], [-4.06, 6.89, 16.91], [0.96, 11.07, 16.91], [4.52, 8.35, 17.76], [-1.42, 4.18, 17.76], [1.71, 8.35, 17.83], [1.39, 12.53, 17.83], [3.12, 9.28, 18.31], [-0.02, 5.1, 18.31], [-3.08, 7.43, 18.31], [-0.02, 3.25, 18.31], [0.02, 8.35, 18.83], [3.08, 12.53, 18.83], [3.49, 10.29, 20.03], [-0.39, 2.24, 20.03], [-2.71, 6.42, 20.03], [-0.39, 6.11, 20.03], [3.08, 12.53, 21.22], [0.02, 8.35, 21.22], [-0.02, 3.25, 21.75], [-3.08, 7.43, 21.75], [-0.02, 5.1, 21.75], [3.12, 9.28, 21.75], [1.39, 12.53, 22.23], [1.71, 8.35, 22.23], [-1.42, 4.18, 22.29], [4.52, 8.35, 22.29], [0.96, 11.07, 23.14], [-4.06, 6.89, 23.14], [0.96, 13.99, 23.14], [2.14, 9.82, 23.14], [-0.96, 5.64, 23.18], [4.06, 9.82, 23.18], [-0.96, 2.71, 23.18], [-2.14, 6.89, 23.18], [1.42, 12.53, 24.03], [1.68, 8.35, 24.03], [-1.39, 4.18, 24.1], [4.49, 8.35, 24.1], [0.02, 13.45, 24.58], [3.08, 9.28, 24.58], [0.02, 11.6, 24.58], [-3.12, 7.43, 24.58], [-3.08, 4.18, 25.1], [6.18, 8.35, 25.1], [0.39, 14.46, 26.3], [-3.49, 6.42, 26.3], [0.39, 10.59, 26.3], [2.71, 10.29, 26.3], [6.16, 8.33, 27.5], [-3.1, 4.19, 27.48], [-3.13, 7.4, 28.05], [-0.01, 11.65, 27.99], [3.03, 9.22, 27.97], [0.02, 13.49, 28.08], [4.46, 8.36, 28.5], [-1.37, 4.19, 28.4], [1.65, 8.32, 28.58], [1.41, 12.54, 28.58], [-2.17, 6.86, 29.46], [-0.95, 2.69, 29.2], [4.0, 9.87, 29.26], [-1.0, 5.59, 29.44], [2.06, 9.83, 29.36], [0.95, 13.98, 29.54], [-4.1, 6.88, 29.49], [0.89, 11.05, 29.39], [-1.69, 8.36, 30.33], [-1.43, 4.03, 30.16], [1.68, 8.44, 30.39], [1.39, 12.44, 30.38], [3.07, 9.53, 30.74], [-0.09, 4.94, 30.86], [-3.11, 7.39, 30.9], [-0.04, 3.06, 30.65], [0.03, 0.88, 31.13], [3.18, 11.91, 31.16], [-2.77, 5.82, 32.48], [-0.43, 6.12, 32.52], [0.68, 5.62, 43.09], [-1.38, 9.52, 42.69], [-1.39, 3.7, 39.92], [0.68, 7.62, 39.47], [0.67, 1.85, 36.87], [-1.59, 5.58, 35.58], [1.01, 8.01, 34.27], [0.88, 3.5, 33.13], [-1.39, 13.97, 43.09], [2.75, 9.52, 42.69], [2.74, 3.7, 39.92], [4.82, 7.62, 39.47], [-1.4, 10.1, 36.81], [3.14, 5.36, 35.7], [4.3, 9.0, 33.31], [-1.68, 10.68, 32.72], [-3.46, 5.62, 43.09], [0.68, 1.17, 42.69], [0.68, 12.06, 39.92], [-3.45, 7.62, 39.47], [2.76, 10.29, 37.0], [0.64, 14.25, 36.16], [-4.35, 8.13, 33.33], [1.34, 11.97, 33.3]], "relaxed_positions_A": [[-2.47, 10.57, 7.72], [-0.18, 10.54, 7.31], [-3.12, 12.5, 8.67], [-0.0, 0.41, 8.71], [-0.04, 11.57, 9.19], [3.13, 7.54, 9.33], [-0.05, 13.3, 9.36], [-3.06, 9.28, 9.2], [1.4, 4.17, 9.68], [-4.5, 8.38, 9.67], [-1.46, 12.52, 9.78], [-1.66, 8.35, 9.78], [0.97, 2.71, 10.62], [2.12, 6.89, 10.58], [0.94, 5.65, 10.59], [-4.06, 9.82, 10.62], [-0.96, 14.0, 10.65], [-2.13, 9.81, 10.68], [-0.97, 11.06, 10.7], [4.06, 6.88, 10.64], [1.43, 4.19, 11.49], [-4.54, 8.35, 11.49], [-1.39, 12.54, 11.58], [-1.72, 8.33, 11.58], [0.03, 5.11, 12.04], [-3.13, 9.25, 12.04], [0.03, 3.27, 12.04], [3.06, 7.42, 12.03], [-3.08, 12.53, 12.57], [-0.02, 8.35, 12.57], [0.39, 6.11, 13.76], [2.71, 6.42, 13.76], [0.39, 2.24, 13.76], [-3.49, 10.29, 13.76], [-0.02, 8.35, 14.95], [-3.08, 12.53, 14.95], [3.08, 7.43, 15.48], [0.02, 3.25, 15.48], [-3.12, 9.28, 15.48], [0.02, 5.1, 15.48], [-1.71, 8.35, 15.96], [-1.39, 12.53, 15.96], [-4.52, 8.35, 16.02], [1.42, 4.18, 16.02], [4.06, 6.89, 16.87], [-0.96, 11.07, 16.87], [-2.14, 9.82, 16.87], [-0.96, 13.99, 16.87], [-4.06, 9.82, 16.91], [0.96, 5.64, 16.91], [2.14, 6.89, 16.91], [0.96, 2.71, 16.91], [-1.68, 8.35, 17.76], [-1.42, 12.53, 17.76], [-4.49, 8.35, 17.83], [1.39, 4.18, 17.83], [-3.08, 9.28, 18.31], [-0.02, 13.45, 18.31], [3.12, 7.43, 18.31], [-0.02, 11.6, 18.31], [-6.18, 8.35, 18.83], [3.08, 4.18, 18.83], [-2.71, 10.29, 20.03], [-0.39, 10.59, 20.03], [3.49, 6.42, 20.03], [-0.39, 14.46, 20.03], [3.08, 4.18, 21.22], [-6.18, 8.35, 21.22], [-0.02, 11.6, 21.75], [3.12, 7.43, 21.75], [-0.02, 13.45, 21.75], [-3.08, 9.28, 21.75], [1.39, 4.18, 22.23], [-4.49, 8.35, 22.23], [-1.42, 12.53, 22.29], [-1.68, 8.35, 22.29], [0.96, 2.71, 23.14], [2.14, 6.89, 23.14], [0.96, 5.64, 23.14], [-4.06, 9.82, 23.14], [-0.96, 13.99, 23.18], [-2.14, 9.82, 23.18], [-0.96, 11.07, 23.18], [4.06, 6.89, 23.18], [1.42, 4.18, 24.03], [-4.52, 8.35, 24.03], [-1.39, 12.53, 24.1], [-1.71, 8.35, 24.1], [0.02, 5.1, 24.58], [-3.12, 9.28, 24.58], [0.02, 3.25, 24.58], [3.08, 7.43, 24.58], [-3.08, 12.53, 25.1], [-0.02, 8.35, 25.1], [0.39, 6.11, 26.3], [2.71, 6.42, 26.3], [0.39, 2.24, 26.3], [-3.49, 10.29, 26.3], [-0.03, 8.3, 27.52], [-3.07, 12.59, 27.5], [3.08, 7.38, 28.09], [0.04, 3.31, 27.91], [-3.1, 9.23, 28.01], [0.01, 5.16, 28.03], [-1.72, 8.32, 28.55], [-1.4, 12.57, 28.55], [-4.53, 8.33, 28.56], [1.42, 4.22, 28.51], [4.1, 6.96, 29.55], [-0.98, 11.05, 29.4], [-2.16, 9.8, 29.42], [-0.94, 14.02, 29.55], [-4.03, 9.81, 29.38], [0.94, 5.63, 29.52], [2.14, 6.91, 29.57], [1.0, 2.7, 29.29], [4.52, 8.55, 30.35], [-1.43, 12.48, 30.34], [-4.55, 8.42, 30.37], [1.35, 4.1, 30.3], [-3.13, 9.27, 30.84], [-0.04, 13.36, 31.01], [3.15, 7.58, 30.96], [-0.02, 11.57, 30.8], [-0.01, 8.36, 31.49], [3.04, 4.32, 31.29], [3.27, 6.25, 32.63], [-0.57, 14.24, 32.99], [3.73, 10.57, 7.72], [-0.18, 2.19, 7.31], [3.08, 12.5, 8.67], [-0.0, 8.76, 8.71], [-0.04, 3.22, 9.19], [-3.07, 7.54, 9.33], [-0.05, 4.95, 9.36], [3.14, 9.28, 9.2], [1.4, 12.52, 9.68], [1.7, 8.38, 9.67], [-1.46, 4.17, 9.78], [4.54, 8.35, 9.78], [0.97, 11.06, 10.62], [-4.08, 6.89, 10.58], [0.94, 14.0, 10.59], [2.14, 9.82, 10.62], [-0.96, 5.65, 10.65], [4.07, 9.81, 10.68], [-0.97, 2.71, 10.7], [-2.14, 6.88, 10.64], [1.43, 12.54, 11.49], [1.66, 8.35, 11.49], [-1.39, 4.18, 11.58], [4.48, 8.33, 11.58], [0.03, 13.46, 12.04], [3.07, 9.25, 12.04], [0.03, 11.63, 12.04], [-3.14, 7.42, 12.03], [-3.08, 4.18, 12.57], [6.18, 8.35, 12.57], [0.39, 14.46, 13.76], [-3.49, 6.42, 13.76], [0.39, 10.59, 13.76], [2.71, 10.29, 13.76], [6.18, 8.35, 14.95], [-3.08, 4.18, 14.95], [-3.12, 7.43, 15.48], [0.02, 11.6, 15.48], [3.08, 9.28, 15.48], [0.02, 13.45, 15.48], [4.49, 8.35, 15.96], [-1.39, 4.18, 15.96], [1.68, 8.35, 16.02], [1.42, 12.53, 16.02], [-2.14, 6.89, 16.87], [-0.96, 2.71, 16.87], [4.06, 9.82, 16.87], [-0.96, 5.64, 16.87], [2.14, 9.82, 16.91], [0.96, 13.99, 16.91], [-4.06, 6.89, 16.91], [0.96, 11.07, 16.91], [4.52, 8.35, 17.76], [-1.42, 4.18, 17.76], [1.71, 8.35, 17.83], [1.39, 12.53, 17.83], [3.12, 9.28, 18.31], [-0.02, 5.1, 18.31], [-3.08, 7.43, 18.31], [-0.02, 3.25, 18.31], [0.02, 8.35, 18.83], [3.08, 12.53, 18.83], [3.49, 10.29, 20.03], [-0.39, 2.24, 20.03], [-2.71, 6.42, 20.03], [-0.39, 6.11, 20.03], [3.08, 12.53, 21.22], [0.02, 8.35, 21.22], [-0.02, 3.25, 21.75], [-3.08, 7.43, 21.75], [-0.02, 5.1, 21.75], [3.12, 9.28, 21.75], [1.39, 12.53, 22.23], [1.71, 8.35, 22.23], [-1.42, 4.18, 22.29], [4.52, 8.35, 22.29], [0.96, 11.07, 23.14], [-4.06, 6.89, 23.14], [0.96, 13.99, 23.14], [2.14, 9.82, 23.14], [-0.96, 5.64, 23.18], [4.06, 9.82, 23.18], [-0.96, 2.71, 23.18], [-2.14, 6.89, 23.18], [1.42, 12.53, 24.03], [1.68, 8.35, 24.03], [-1.39, 4.18, 24.1], [4.49, 8.35, 24.1], [0.02, 13.45, 24.58], [3.08, 9.28, 24.58], [0.02, 11.6, 24.58], [-3.12, 7.43, 24.58], [-3.08, 4.18, 25.1], [6.18, 8.35, 25.1], [0.39, 14.46, 26.3], [-3.49, 6.42, 26.3], [0.39, 10.59, 26.3], [2.71, 10.29, 26.3], [6.17, 8.33, 27.5], [-3.11, 4.2, 27.49], [-3.13, 7.39, 28.08], [-0.02, 11.64, 28.0], [3.04, 9.22, 27.98], [0.01, 13.5, 28.1], [4.47, 8.35, 28.51], [-1.38, 4.2, 28.41], [1.66, 8.31, 28.58], [1.4, 12.55, 28.59], [-2.17, 6.86, 29.5], [-0.96, 2.69, 29.19], [4.01, 9.86, 29.27], [-1.0, 5.59, 29.46], [2.07, 9.82, 29.37], [0.95, 13.98, 29.57], [-4.11, 6.89, 29.53], [0.9, 11.05, 29.39], [-1.7, 8.37, 30.38], [-1.42, 4.03, 30.17], [1.68, 8.42, 30.41], [1.39, 12.44, 30.39], [3.08, 9.49, 30.74], [-0.08, 4.93, 30.86], [-3.12, 7.42, 30.92], [-0.04, 3.04, 30.65], [0.01, 0.92, 31.26], [3.2, 11.98, 31.22], [-2.78, 5.84, 32.52], [-0.42, 6.11, 32.51], [0.66, 5.57, 43.04], [-1.4, 9.48, 42.65], [-1.41, 3.66, 39.87], [0.67, 7.58, 39.43], [0.65, 1.79, 36.83], [-1.61, 5.5, 35.57], [0.99, 7.9, 34.35], [0.85, 3.46, 33.16], [-1.41, 13.93, 43.04], [2.73, 9.48, 42.65], [2.72, 3.66, 39.87], [4.8, 7.58, 39.43], [-1.45, 10.08, 36.77], [3.28, 5.36, 35.67], [4.26, 8.96, 33.38], [-1.64, 10.65, 32.78], [-3.48, 5.57, 43.04], [0.66, 1.13, 42.65], [0.66, 12.01, 39.87], [-3.47, 7.58, 39.43], [2.76, 10.24, 36.98], [0.69, 14.2, 36.08], [-4.36, 8.13, 33.36], [1.34, 11.91, 33.34]], "largest_force_eV_per_A": 0.042}, "notes_on_the_results": {"warnings": ["The slab of SiB₃ carries a field, by which its levels are put 0.21 eV higher at the interface than in its middle. The values are less sure for that.", "Alone, the slab of SiB₃ has states deep in its gap, as a face that isn't fully reconstructed does. Its bare levels, the dipole and the work may therefore be far from a real surface's, and so may the line-up where the crystals hardly bond.", "The joined cell has rearranged, moving an atom of Sr in Sr by 1.6 Å, and another search could end elsewhere.", "In the joined cell, through much of the slab of Sr, some distances between neighbours have changed by about 0.5 Å beyond any strain, so it may no longer have the structure that is named."]}, "run_times": ["structure search with the learned potential PET-MAD and D3 (280 atoms): 755 s on 16 vCPUs (AMD EPYC).", "r²SCAN+rVV10 potentials and edges of a bulk crystal in our DFT code (32 atoms): 14 s on 16 vCPUs (AMD EPYC).", "HSE06 band edges of a bulk crystal in our DFT code (32 atoms): 16 s on 16 vCPUs (Intel Xeon).", "r²SCAN+rVV10 relaxation of a slab in our DFT code, 3 runs (24 to 280 atoms): 22 to 764 s each on 16 vCPUs (Intel Xeon).", "r²SCAN+rVV10 single point of a slab in our DFT code (280 atoms): 287 s on 60 vCPUs (Intel Xeon).", "r²SCAN+rVV10 single point of a slab in our DFT code, 2 runs (24 to 256 atoms): 17 to 315 s each on 16 vCPUs (AMD EPYC, Intel Xeon)."]}